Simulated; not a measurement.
{"formula": "Sc4IrAg3", "space_group": "R-3m", "property": "orbital make-up of the electronic states", "method": {"name": "r²SCAN, with Löwdin's projections of the states", "program": "our DFT code", "known_error": "In our tests on 61 crystals, our DFT code and VASP agreed within 0.05 eV on a centre and 1 point on a share nine times in ten, but another choice of orbitals often changes a share by 10 to 60% of itself, and typically moves a centre by 0.1 eV, or by 0.3 for an early metal's d and 0.7 for a metal's p."}, "notes": ["Our DFT code projects the states on free atoms' orbitals, made orthogonal by Löwdin's method, and our own script averages over energy, so counts and shares are approximate.", "A shell's centre is the mean energy of the middle 80% of its filled states, over all its element's atoms, and its marks are the means around their 10% and 90% points. Its count includes its share of the bonds, so a formally empty shell has one too.", "Energies are from the Fermi level, and states are counted down to −12 eV, or −17 for Sc 3d. A shell may have gaps between its marks, so its centre is a mean and needn't be a level. Weight in a distant band can pull a mark far out, and the centre too.", "Densities of states are of both spins, and are converged to about 5%, except beside narrow peaks and in dips. Those at the Fermi level are averaged over about 0.1 eV, so beside a steep edge they take in its tail.", "The rest of the states lies in shells that aren't named, such as most elements' outer s, or in no orbital, as between the atoms. Most metals' empty p shells aren't projected on, so their neighbours' counts and shares take in part of that weight.", "The d shell of Sc is wide enough to take in part of the neighbours' states, so its weight in the filled states and at the Fermi level can be too high.", "These states are calculated without spin–orbit coupling, which would split Ir 5d."], "values": {"filled_shells": {"Sc 3d": {"electrons_per_atom": 1.9, "centre_eV": -2.09, "lower_mark_eV": -5.3, "upper_mark_eV": -0.3}, "Ir 5d": {"electrons_per_atom": 8.1, "centre_eV": -2.86, "lower_mark_eV": -3.8, "upper_mark_eV": -2.0}, "Ag 4d": {"electrons_per_atom": 9.7, "centre_eV": -5.45, "lower_mark_eV": -5.9, "upper_mark_eV": -4.6}}, "states_at_the_fermi_level_per_eV_per_atom": 0.71, "mean_states_per_eV_per_atom_in_ranges_from_the_fermi_level": {"−1.5 to 0 eV": 0.51, "−0.3 to 0 eV": 0.6, "0 to 0.3 eV": 0.72, "0 to 1.5 eV": 0.95}, "shares_at_the_fermi_level_percent": {"Sc 3d": 62, "Ag 4d": 4, "Ir 5d": 4, "the rest": 30}, "states_at_the_fermi_level_per_eV_per_atom_of_its_element": {"Sc 3d": 0.89, "Ir 5d": 0.22, "Ag 4d": 0.084}}, "structure": {"cell": {"a": 4.751, "c": 23.294}, "sites": [["Sc", "6c", 0, 0, 0.1183], ["Sc", "6c", 0, 0, 0.3695], ["Ir", "3a", 0, 0, 0], ["Ag", "3b", 0, 0, 0.5], ["Ag", "6c", 0, 0, 0.2462]], "relaxed_in": "r²SCAN", "starting_structure": "a guess, made by putting other elements into another crystal's structure, and relaxing or resizing it with learned potentials"}, "ground_state": {"method": "r²SCAN", "program": "our DFT code", "energy_above_hull_meV_per_atom": 6, "magnetic_order": "none"}, "notes_on_the_results": {"notes": ["Within 1.5 eV of the Fermi level the density of states, per eV and atom and averaged over about 0.1 eV, is highest (2.00) at the upper end of that range. Within 1.5 eV of the Fermi level it is lowest (0.30) at −1.25 eV."]}, "run_times": {"this_property": ["Our DFT code, r²SCAN single point with density of states (8 atoms, 9×9×9 k-mesh, 16×16×16 k-mesh for the density of states): 29 s on 16 vCPUs (AMD EPYC)."]}}